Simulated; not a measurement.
{"series": "Defects on a site of Ga in β-Ga2O3, at the charge 0", "what_changes": "the guest", "about": "These values are gathered from the members' own records, and the series may have further members that aren't given here. A pair of members is compared in the methods that have both. The methods disagree on it if two put it in opposite orders, each by more than any stated margin, and it's otherwise too close to tell if one is within that margin. Signs are counted likewise. A percentage is null where the mean size is within the margin. Agreement between methods doesn't show that they're right.", "quantities": [{"quantity": "the relaxation volume, in Å³", "methods_and_checks": ["Plane-wave PAW DFT, from supercells' stresses, with each method on its own lattice. Against measurements, and as a share of their mean size, HSE06 missed the volumes of 12 dopants in Si, Ge, GaAs and diamond by 20% on average, the pressure shifts of 16 levels in Si, Ge, GaAs and InP by 19%, and the traceless dipoles of 6 defects in Si and diamond by 26%, with every clear sign right. Most of those levels' shifts are largely the band's own. No other host was checked, and so no oxide or nitride."], "members": [{"member": "Ag on a site of Ga", "HSE06": 7.0, "DD-r²SCAN": 6.8, "r²SCAN": 7.3}, {"member": "Al on a site of Ga", "HSE06": -3.5, "DD-r²SCAN": -3.2, "r²SCAN": -3.4}, {"member": "As on a site of Ga", "HSE06": 9.1, "DD-r²SCAN": 9.3, "r²SCAN": 9.0}, {"member": "Au on a site of Ga", "HSE06": 8.5, "DD-r²SCAN": 8.4, "r²SCAN": 8.8}, {"member": "Be on a site of Ga", "HSE06": -6.3, "DD-r²SCAN": -6.0, "r²SCAN": -7.0}, {"member": "Bi on a site of Ga", "HSE06": 17.1, "DD-r²SCAN": 16.7, "r²SCAN": 17.1}, {"member": "Ca on a site of Ga", "HSE06": 13.4, "DD-r²SCAN": 13.3, "HSEsol": 10.7}, {"member": "Cd on a site of Ga", "HSE06": 9.9, "DD-r²SCAN": 10.7, "r²SCAN": 9.8}, {"member": "Co on a site of Ga", "HSE06": -4.2, "DD-r²SCAN": -2.8, "r²SCAN": -3.3}, {"member": "Cr on a site of Ga", "HSE06": 0.1, "DD-r²SCAN": 0.5, "r²SCAN": 0.2}, {"member": "Cu on a site of Ga", "HSE06": -1.0, "DD-r²SCAN": -1.2, "r²SCAN": -0.8}, {"member": "Fe on a site of Ga", "HSE06": 1.8, "DD-r²SCAN": 1.9, "r²SCAN": 1.9}, {"member": "Hg on a site of Ga", "HSE06": 11.2, "DD-r²SCAN": 10.9, "r²SCAN": 11.4}, {"member": "In on a site of Ga", "HSE06": 8.5, "DD-r²SCAN": 8.4, "r²SCAN": 8.6}, {"member": "Ir on a site of Ga", "HSE06": 3.5, "DD-r²SCAN": 3.9, "r²SCAN": 4.0}, {"member": "Li on a site of Ga", "HSE06": 2.8, "DD-r²SCAN": 2.6, "HSEsol": 2.5}, {"member": "Mg on a site of Ga", "HSE06": 4.1, "DD-r²SCAN": 4.1, "HSEsol": 3.8}, {"member": "Mn on a site of Ga", "HSE06": 1.2, "DD-r²SCAN": 1.4, "r²SCAN": 1.3}, {"member": "Na on a site of Ga", "HSE06": 8.8, "DD-r²SCAN": 8.1, "r²SCAN": 8.2, "HSEsol": 8.0}, {"member": "Ni on a site of Ga", "HSE06": -2.5, "DD-r²SCAN": -2.2, "r²SCAN": -2.3}, {"member": "Os on a site of Ga", "HSE06": 4.4, "DD-r²SCAN": 4.7, "r²SCAN": 4.7}, {"member": "Pd on a site of Ga", "HSE06": 4.3, "DD-r²SCAN": 4.4, "r²SCAN": 4.7}, {"member": "Pt on a site of Ga", "HSE06": 6.0, "DD-r²SCAN": 6.2, "r²SCAN": 6.4}, {"member": "Rh on a site of Ga", "HSE06": 2.1, "DD-r²SCAN": 2.4, "r²SCAN": 2.5}, {"member": "Sb on a site of Ga", "HSE06": 15.3, "DD-r²SCAN": 14.9, "r²SCAN": 15.1}, {"member": "Sc on a site of Ga", "HSE06": 6.1, "DD-r²SCAN": 6.3, "r²SCAN": 6.1}, {"member": "Tc on a site of Ga", "HSE06": 4.6, "DD-r²SCAN": 5.0, "r²SCAN": 5.0}, {"member": "Ti on a site of Ga", "HSE06": 3.4, "DD-r²SCAN": 3.7, "r²SCAN": 3.6}, {"member": "Y on a site of Ga", "HSE06": 12.9, "DD-r²SCAN": 12.9, "r²SCAN": 12.9}, {"member": "Zn on a site of Ga", "HSE06": 3.7, "DD-r²SCAN": 3.7, "HSEsol": 3.2}, {"member": "vanadium on a site of Ga", "HSE06": 1.5, "DD-r²SCAN": 1.9, "r²SCAN": 1.7}], "agreement": {"margin": 0.7, "all methods": {"on_each_member's_sign": {"agree": 30, "disagree": 0, "too_close_to_tell": 1}, "on_each_pair's_order": {"agree": 424, "disagree": 0, "too_close_to_tell": 41}}, "DD-r²SCAN against HSE06": {"on_each_member's_sign": {"agree": 30, "disagree": 0, "too_close_to_tell": 1}, "on_each_pair's_order": {"agree": 426, "disagree": 0, "too_close_to_tell": 39}, "mean_difference": 0.126, "mean_absolute_difference_as_percent_of_the_mean_size": 4.9, "mean_absolute_difference_in_changes_between_members_as_percent_of_their_mean_size": 6.3}, "r²SCAN against HSE06": {"on_each_member's_sign": {"agree": 26, "disagree": 0, "too_close_to_tell": 1}, "on_each_pair's_order": {"agree": 332, "disagree": 0, "too_close_to_tell": 19}, "mean_difference": 0.137, "mean_absolute_difference_as_percent_of_the_mean_size": 4.3, "mean_absolute_difference_in_changes_between_members_as_percent_of_their_mean_size": 5.0}, "HSEsol against HSE06": {"on_each_member's_sign": {"agree": 5, "disagree": 0}, "on_each_pair's_order": {"agree": 8, "disagree": 0, "too_close_to_tell": 2}, "mean_difference": -0.92, "mean_absolute_difference_as_percent_of_the_mean_size": 14.0, "mean_absolute_difference_in_changes_between_members_as_percent_of_their_mean_size": 20.2}}}]}